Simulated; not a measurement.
{"material": "F-43m ScAuSn(110) on F-43m CdTe(110)", "family": "junctions of semiconductors and insulators", "design": {"substrate": "CdTe", "film": "ScAuSn", "fit": 1}, "method": "One abrupt interface between two stoichiometric slabs in vacuum, at 0 K, with the film strained to the substrate. Indices are on the axes of each space group's standard setting. Each crystal was relaxed beforehand in r²SCAN+rVV10 in VASP. The learned potential PET-MAD ranked its faces and endings, and with D3 chose the arrangement, and but for magnetic metals and some other magnets set the film's thinning and inner displacements and each slab's far face, which DFT holds as they are. r²SCAN+rVV10 in our DFT code (PAW, 480 eV, dipole correction) relaxed up to 6 Å on each side of the interface, and the same atoms of each slab alone, for up to three pairs of endings. The values are those of the pair with the highest work of separation less the cost of its two cuts, which is the potential's less what the bare slabs gain in DFT. Band edges are those of the unstrained bulk crystals in HSE06, plus any spin–orbit shift from r²SCAN in VASP, lined up by the atoms' potentials in each slab's middle, and followed to the interface along any field there.", "check_against_measurements": {"summary": "The valence offsets were compared with published measurements on 103 pairs, whatever face was measured, and the conduction offsets on 40, many of them derived from measured gaps. They were 0.91 and 0.93 eV off (root mean square). Half of the valence offsets were within 0.38 eV, but 19 missed by over 1 eV, and the worst by 3.9 eV. Sorted afterwards, those with a face that is said to be made neutral by a partly filled plane, or with a warning of a field, did no better than predicting no change, and those with a gap of over 6 eV were about 1.2 eV off. The work and the dipole are unchecked. About a fifth of the library was added after this comparison: most of its magnets, ordered alloys and semimetals, every crystal of over 24 atoms, and those with Pr, Nd or a noble gas.", "properties": {"valence offset": {"bar": "missed, with a mean error in a change of 0.92 eV, against a bar of 0.35 and 1.76 for predicting no change", "least_change_taken_as_resolved": "0.95 eV"}, "conduction offset": {"bar": "missed, with a mean error in a change of 0.70 eV, against a bar of 0.35 and 1.42 for predicting no change", "least_change_taken_as_resolved": "0.95 eV"}}}, "known_limit": "Our DFT code often warns that a k-mesh, which is shifted off Γ, lacks the crystal's symmetry. For 107 bulk crystals with that warning, the HSE06 gaps were within 0.1 eV of VASP's. Its effect on the slabs is untested.", "warnings": ["Nothing tests how far the two crystals would react in time, or whether this interface could be grown. Other faces, endings or oxygen contents can give very different values."], "caution": "Some of these results are doubtful; see the notes after them.", "substrate": {"formula": "CdTe", "space_group": "F-43m", "lattice_lengths_A": [6.527, 6.527, 6.527], "face": "(110)", "cells_in_the_ending": 1, "outer_planes_before_relaxing": "CdTe, CdTe at 2.3 Å", "on_the_relaxed_bare_face": "each element's outermost atom lies at a depth of 0.0 Å for Te and 0.8 Å for Cd", "hse06_gap_eV": 1.29, "r2scan_rvv10_gap_without_spin_orbit_coupling_eV": 1.17, "spin_orbit_coupling_included": true, "bare_ionisation_energy_eV": 5.45, "bare_electron_affinity_eV": 4.16}, "film": {"formula": "ScAuSn", "space_group": "F-43m", "lattice_lengths_A": [6.45, 6.45, 6.45], "face": "(110)", "cells_in_the_ending": 1, "outer_planes_before_relaxing": "ScAuSn, ScAuSn at 2.3 Å", "on_the_relaxed_bare_face": "each element's outermost atom lies at a depth of 0.0 Å for Sn, 0.3 Å for Sc and 0.3 Å for Au", "note": "The lattice lengths are the unstrained crystal's, and the bare levels the strained film's.", "hse06_gap_eV": 0.16, "r2scan_rvv10_gap_without_spin_orbit_coupling_eV": 0.22, "spin_orbit_coupling_included": true, "bare_ionisation_energy_eV": 4.17, "bare_electron_affinity_eV": 4.01}, "fit": "1 cell of ScAuSn(110) on 1 of CdTe(110), with [1-10] along [1-10], in 30.1 Å² and 50 atoms; the film is strained by +1.2% and +1.2% in the plane and −0.7% along its normal", "values": {"valence_offset_eV": 1.43, "conduction_offset_eV": 0.3, "work_of_separation_J_per_m2": 1.51, "shortest_distance_across_A": 2.75, "interface_dipole_eV": 0.15, "alignment": "a broken gap (type III), with the lower conduction edge in CdTe and the higher valence edge in ScAuSn"}, "standard_errors": {"valence_offset_eV": 0.2, "conduction_offset_eV": 0.2, "interface_dipole_eV": 0.2}, "definitions": {"valence_offset_eV": "The film's valence edge less the substrate's.", "conduction_offset_eV": "The film's conduction edge less the substrate's.", "work_of_separation_J_per_m2": "The energy to part the interface into two relaxed slabs, with the film still strained.", "shortest_distance_across_A": "The shortest distance between an atom of the substrate and one of the film.", "interface_dipole_eV": "How far joining raises the film's levels against the substrate's, from where a common vacuum level puts them.", "standard_errors": "Rough allowances for tied endings, a field in a slab, charge in r²SCAN's bands or a semimetal's gap on the k-mesh. They aren't statistical, and leave out the method's own error."}, "search": ["the learned potential PET-MAD, with D3's dispersion, relaxed 32 placings, and has a work of separation of 1.49 J/m² for this one", "CdTe ends, before relaxing and in one cell of its face, in CdTe, CdTe at 2.3 Å", "ScAuSn ends, before relaxing and in one cell of its face, in ScAuSn, ScAuSn at 2.3 Å"], "other_endings": [], "bonding": "shortest distance across 2.75 Å (Sn–Cd, the film's atom first); contacts within 1.17 times their covalent radii and 0.7 Å of both atoms' shortest: Sn–Cd 3.3 per nm² at 2.75 Å, Au–Te 3.3 per nm² at 2.87 Å, Sc–Cd 3.3 per nm² at 3.04 Å, Sc–Te 6.6 per nm² at 3.19 Å", "structure": {"cell_A": [[4.615, 0.0, 0.0], [0.0, 6.527, 0.0], [0.0, 0.0, 57.6]], "symbols": "Cd Te Cd Te Cd Te Cd Te Cd Te Cd Te Cd Te Cd Te Cd Te Cd Te Sc Au Sn Sc Au Sn Sc Au Sn Sc Au Sn Sc Au Sn Sc Au Sn Sc Au Sn Sc Au Sn Sc Au Sn Sc Au Sn", "substrate_atoms": 20, "positions_from_the_learned_potential_A": [[2.3, 3.73, 7.68], [4.61, 5.04, 6.87], [4.61, 6.46, 9.29], [2.3, 1.58, 9.42], [2.31, 3.26, 11.68], [0.0, 4.9, 11.68], [0.0, 6.53, 13.99], [2.31, 1.63, 13.99], [2.31, 3.26, 16.3], [0.0, 4.9, 16.3], [0.0, 0.0, 18.6], [2.31, 1.63, 18.6], [2.31, 3.26, 20.91], [0.0, 4.9, 20.91], [0.0, 0.0, 23.22], [2.31, 1.63, 23.22], [2.32, 3.17, 25.57], [0.01, 4.81, 25.46], [0.01, 6.2, 27.82], [2.32, 1.64, 27.97], [2.33, 4.99, 50.41], [0.02, 0.14, 50.46], [2.33, 1.74, 50.73], [0.02, 1.68, 48.27], [2.33, 3.26, 48.25], [0.02, 4.89, 48.26], [2.32, 4.93, 46.0], [0.01, 0.03, 46.0], [2.32, 1.65, 46.0], [0.02, 1.67, 43.73], [2.32, 3.29, 43.73], [0.02, 4.91, 43.73], [2.32, 4.93, 41.47], [0.01, 0.03, 41.47], [2.32, 1.65, 41.47], [0.02, 1.67, 39.21], [2.32, 3.29, 39.21], [0.02, 4.91, 39.21], [2.32, 4.93, 36.94], [0.01, 0.03, 36.94], [2.32, 1.65, 36.94], [0.02, 1.67, 34.68], [2.32, 3.29, 34.68], [0.02, 4.91, 34.68], [2.32, 4.95, 32.43], [0.01, 0.03, 32.43], [2.32, 1.61, 32.45], [0.01, 1.66, 30.15], [2.32, 3.33, 30.29], [0.01, 4.86, 30.22]], "relaxed_positions_A": [[2.3, 3.73, 7.68], [4.61, 5.04, 6.87], [4.61, 6.46, 9.29], [2.3, 1.58, 9.42], [2.31, 3.26, 11.68], [0.0, 4.9, 11.68], [0.0, 6.53, 13.99], [2.31, 1.63, 13.99], [2.31, 3.26, 16.3], [0.0, 4.9, 16.3], [0.0, 0.0, 18.6], [2.31, 1.63, 18.6], [2.31, 3.26, 20.91], [0.0, 4.9, 20.91], [0.0, 0.0, 23.22], [2.31, 1.63, 23.22], [2.32, 3.2, 25.58], [0.01, 4.83, 25.45], [0.01, 6.2, 27.84], [2.32, 1.67, 27.96], [2.32, 4.99, 50.43], [0.02, 0.13, 50.48], [2.33, 1.74, 50.76], [0.02, 1.68, 48.3], [2.32, 3.25, 48.27], [0.02, 4.88, 48.29], [2.32, 4.93, 46.02], [0.01, 0.02, 46.02], [2.32, 1.64, 46.02], [0.01, 1.66, 43.76], [2.32, 3.29, 43.76], [0.01, 4.91, 43.76], [2.32, 4.93, 41.5], [0.01, 0.02, 41.5], [2.32, 1.64, 41.5], [0.01, 1.66, 39.23], [2.32, 3.29, 39.23], [0.01, 4.91, 39.23], [2.32, 4.93, 36.97], [0.01, 0.02, 36.97], [2.32, 1.64, 36.97], [0.01, 1.66, 34.71], [2.32, 3.29, 34.71], [0.01, 4.91, 34.71], [2.32, 4.94, 32.45], [0.01, 0.03, 32.44], [2.32, 1.61, 32.47], [0.01, 1.64, 30.16], [2.32, 3.3, 30.32], [0.01, 4.85, 30.23]], "largest_force_eV_per_A": 0.015}, "notes_on_the_results": {"warnings": ["In r²SCAN's narrower gaps the two crystals' bands overlap, so charge that passes between them may make the offsets too small."]}, "run_times": ["structure search with the learned potential PET-MAD and D3 (50 atoms): 102 s on 16 vCPUs (AMD EPYC).", "r²SCAN+rVV10 potentials and edges of a bulk crystal in our DFT code, 2 runs (2 to 3 atoms): 4 s each on 16 vCPUs (AMD EPYC).", "HSE06 band edges of a bulk crystal in our DFT code, 2 runs (2 to 3 atoms): 9 to 10 s each on 16 vCPUs (AMD EPYC).", "r²SCAN+rVV10 relaxation of a slab in our DFT code, 3 runs (20 to 50 atoms): 43 to 119 s each on 16 vCPUs (Intel Xeon).", "r²SCAN+rVV10 single point of a slab in our DFT code, 3 runs (20 to 50 atoms): 30 to 118 s each on 16 vCPUs (Intel Xeon)."]}